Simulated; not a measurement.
{"material": "C2/m Ni₃Sn₄(100) on P6₃mc GaN(10-10)", "family": "metals on semiconductors and insulators", "design": {"substrate": "GaN", "film": "Ni3Sn4", "fit": 1}, "method": "One abrupt interface between two stoichiometric slabs in vacuum, at 0 K, with the film strained to the substrate. Indices are on the axes of each space group's standard setting. Each crystal was relaxed beforehand in r²SCAN+rVV10 in VASP. The learned potential PET-MAD ranked its faces and endings, and with D3 chose the arrangement, and but for magnetic metals and some other magnets set the film's thinning and inner displacements and each slab's far face, which DFT holds as they are. r²SCAN+rVV10 in our DFT code (PAW, 480 eV, dipole correction) relaxed up to 6 Å on each side of the interface, and the same atoms of each slab alone, for up to three pairs of endings. The values are those of the pair with the highest work of separation less the cost of its two cuts, which is the potential's less what the bare slabs gain in DFT. That pair's bare film is then compared, by its shape, with a table, made once beforehand, of the substrates that this library's calculations relaxed for the same cut of its face. Here the most like of them lies clearly above the lowest in a cell that tiles this one, of those with no more paired anions. So the film is also started from that lowest slab, strained to fit, and relaxed and run in the same way as the search's. It ends 0.40 J/m² lower, so the work of separation, the film's bare levels and the dipole are that film's. Band edges are those of the unstrained bulk crystals in HSE06, plus any spin–orbit shift, lined up by the atoms' potentials in each slab's middle, and followed to the interface along any field there. The spin–orbit shifts of GaN are from r²SCAN in VASP.", "check_against_measurements": {"summary": "The barriers were compared with published measurements on 249 pairs, whatever face was measured and with a pair's two barriers related by its measured gap, and were 0.45 eV off for electrons and 0.53 for holes (root mean square), with the largest misses on wide gaps. Their differences between two substrates under one metal beat predicting none, though for electrons only narrowly without the gaps of over 5 eV, but those between two metals on one substrate didn't: they were 0.44 eV off against 0.38, though 70% of those measured at 0.2 eV or more had the right sign. The works were compared with those of 62 pairs, mostly from liquid drops on ceramics or glass and then raised by 28% (the median by which the solid metals' calculated surface energies exceed their liquids' measured surface tensions), and were 0.76 J/m² too high on average, most of all on nitrides, SiC and diamond, and their differences were worse than predicting none (1.04 against 0.54 J/m²). The dipole is unchecked. Where two metals' barriers were calculated to differ by 0.65 eV or more, the measured difference was typically a third of that, so a ranking of metals is the calculation's, and may not hold in real contacts. The 25 electron barriers that were calculated at 0.6 eV or less, with 1.5 eV or more for holes, were 0.5 eV too low on average. About a fifth of the library was added after this comparison: most of its magnets, ordered alloys and semimetals, every crystal of over 24 atoms, and those with Pr, Nd or a noble gas. Eleven electron barriers with those metals, seven of them Cr's, were then 0.77 eV off, or 0.43 without Cr on BN, which was 2.2 eV too low. Three more were stopped unfinished.", "properties": {"electron barrier": {"bar": "missed, with an error in a change of substrate of 0.63 eV, against a bar of 0.40 and 1.31 for predicting no change", "least_change_taken_as_resolved": "0.65 eV"}, "hole barrier": {"bar": "missed, with an error in a change of substrate of 0.80 eV, against a bar of 0.40 and 1.71 for predicting no change", "least_change_taken_as_resolved": "0.8 eV"}}, "failed": {"a barrier's change between two metals on one substrate": "an error of 0.44 eV, against a bar of 0.40 and 0.38 for predicting no change", "work of separation": "an error in a change of 1.04 J/m², against a bar of 0.45 and 0.54 for predicting no change"}}, "known_limit": "Against measurements of liquid metals on crystals with a gap, this method's works of separation did worse than predicting no change. They are those of ideal, clean faces, and can be many times the measured ones, above all on diamond, SiC and nitrides.", "warnings": ["Nothing tests how far the two crystals would react in time, or whether this interface could be grown. Other faces, endings or oxygen contents can give very different values."], "caution": "Some of these results are doubtful; see the notes after them.", "substrate": {"formula": "GaN", "space_group": "P6_3mc", "lattice_lengths_A": [3.182, 3.182, 5.183], "face": "(10-10)", "cells_in_the_ending": 1, "outer_planes_before_relaxing": "GaN, GaN at 0.9 Å, GaN at 2.8 Å", "on_the_relaxed_bare_face": "each element's outermost atom lies at a depth of 0.0 Å for N and 0.2 Å for Ga", "hse06_gap_eV": 3.2, "r2scan_rvv10_gap_without_spin_orbit_coupling_eV": 2.32, "spin_orbit_coupling_included": true, "bare_ionisation_energy_eV": 6.54, "bare_electron_affinity_eV": 3.34}, "film": {"formula": "Ni3Sn4", "space_group": "C2/m", "lattice_lengths_A": [12.135, 4.041, 5.201], "face": "(100)", "cells_in_the_ending": 1, "outer_planes_before_relaxing": "Ni, Sn at 0.8 Å, Sn at 2.0 Å, Ni at 2.5 Å", "on_the_relaxed_bare_face": "each element's outermost atom lies at a depth of 0.0 Å for Ni and 0.4 Å for Sn", "note": "The lattice lengths are the unstrained crystal's, and the bare levels the strained film's.", "bare_work_function_eV": 4.38}, "fit": "4 cells of Ni₃Sn₄(100) on 5 of GaN(10-10), with [001] along [0001], in 82.5 Å² and 196 atoms; the film is strained by −0.3% and −1.6% in the plane and +0.9% along its normal", "values": {"electron_barrier_eV": 1.46, "hole_barrier_eV": 1.73, "work_of_separation_J_per_m2": 1.82, "shortest_distance_across_A": 1.9, "interface_dipole_eV": -0.42}, "standard_errors": {}, "definitions": {"electron_barrier_eV": "The substrate's conduction edge less the Fermi level.", "hole_barrier_eV": "The Fermi level less the substrate's valence edge.", "work_of_separation_J_per_m2": "The energy to part the interface into two relaxed slabs, with the film still strained.", "shortest_distance_across_A": "The shortest distance between an atom of the substrate and one of the film.", "interface_dipole_eV": "How far joining raises the film's levels against the substrate's, from where a common vacuum level puts them."}, "search": ["the learned potential PET-MAD, with D3's dispersion, relaxed 48 placings of 3 pairs of endings, and has a work of separation of 2.32 J/m² for this one, against its own bare slabs", "GaN ends, before relaxing and in one cell of its face, in GaN, GaN at 0.9 Å, GaN at 2.8 Å", "Ni₃Sn₄ ends, before relaxing and in one cell of its face, in Ni, Sn at 0.8 Å, Sn at 2.0 Å, Ni at 2.5 Å"], "other_endings": ["with Ni₃Sn₄ ending in Sn, Ni at 0.5 Å, Ni at 1.3 Å, Sn at 1.8 Å, the search's own cells rank 0.26 J/m² behind in the same DFT, and that pair was taken no further", "with Ni₃Sn₄ ending in Sn, Ni at 0.8 Å, Sn at 1.7 Å, Sn at 2.9 Å, the search's own cells rank 0.49 J/m² behind in the same DFT, and that pair was taken no further"], "bonding": "shortest distance across 1.90 Å (Ni–N, the film's atom first); contacts within 1.17 times their covalent radii and 0.7 Å of both atoms' shortest: Ni–N 4.9 per nm² at 1.90–1.91 Å, Sn–N 1.2 per nm² at 2.42 Å, Sn–Ga 6.1 per nm² at 2.67–3.04 Å", "structure": {"cell_A": [[0.0, 5.183, 0.0], [-15.912, 0.0, 0.0], [0.0, 0.0, 43.2]], "symbols": "Ga N Ga N Ga N Ga N Ga N Ga N Ga N Ga N Ga N Ga N Ga N Ga N Ga N Ga N Ga N Ga N Ga N Ga N Ga N Ga N Ga N Ga N Ga N Ga N Ga N Ga N Ga N Ga N Ga N Ga N Ga N Ga N Ga N Ga N Ga N Ga N Ga N Ga N Ga N Ga N Ga N Ga N Ga N Ga N Ga N Ga N Ga N Ga N Ga N Ga N Ga N Ga N Ga N Ga N Ga N Ga N Ga N Ga N Ga N Ga N Ga N Ga N Ga N Ga N Ga N Ga N Ga N Ga N Ga N Ga N Sn Sn Ni Ni Sn Sn Ni Sn Sn Ni Ni Sn Sn Ni Sn Sn Ni Ni Sn Sn Ni Sn Sn Ni Ni Sn Sn Ni Sn Sn Ni Ni Sn Sn Ni Sn Sn Ni Ni Sn Sn Ni Sn Sn Ni Ni Sn Sn Ni Sn Sn Ni Ni Sn Sn Ni", "substrate_atoms": 140, "positions_from_the_learned_potential_A": [[-9.55, 5.01, 6.96], [-9.55, 3.22, 6.7], [-11.14, 2.61, 7.51], [-11.14, 0.66, 7.58], [-11.14, 5.16, 9.48], [-11.14, 3.22, 9.43], [-12.73, 2.61, 10.33], [-12.73, 0.65, 10.34], [-9.55, 5.18, 12.18], [-9.55, 3.23, 12.18], [-11.14, 2.59, 13.1], [-11.14, 0.64, 13.1], [-11.14, 5.18, 14.94], [-11.14, 3.23, 14.94], [-12.73, 2.59, 15.86], [-12.73, 0.64, 15.86], [-9.55, 5.18, 17.69], [-9.55, 3.23, 17.69], [-11.14, 2.59, 18.61], [-11.14, 0.64, 18.61], [-11.14, 5.17, 20.43], [-11.14, 3.22, 20.45], [-12.73, 2.58, 21.35], [-12.72, 0.63, 21.35], [-9.58, 5.17, 23.18], [-9.55, 3.22, 23.2], [-11.14, 2.53, 24.15], [-11.14, 0.6, 24.15], [-6.37, 5.01, 6.96], [-6.36, 3.22, 6.7], [-7.95, 2.61, 7.51], [-7.96, 0.66, 7.58], [-7.96, 5.16, 9.48], [-7.96, 3.22, 9.43], [-9.55, 2.61, 10.33], [-9.55, 0.65, 10.34], [-6.36, 5.18, 12.18], [-6.36, 3.23, 12.18], [-7.96, 2.59, 13.1], [-7.96, 0.64, 13.1], [-7.96, 5.18, 14.94], [-7.96, 3.23, 14.94], [-9.55, 2.59, 15.86], [-9.55, 0.64, 15.86], [-6.36, 5.18, 17.69], [-6.36, 3.23, 17.69], [-7.96, 2.59, 18.61], [-7.96, 0.64, 18.61], [-7.95, 0.0, 20.44], [-7.96, 3.23, 20.45], [-9.55, 2.58, 21.35], [-9.55, 0.63, 21.35], [-6.37, 0.03, 23.22], [-6.35, 3.26, 23.19], [-7.95, 2.59, 24.07], [-7.99, 0.68, 24.05], [-3.18, 5.01, 6.96], [-3.18, 3.22, 6.7], [-4.77, 2.61, 7.51], [-4.77, 0.66, 7.58], [-4.77, 5.16, 9.48], [-4.77, 3.22, 9.43], [-6.36, 2.61, 10.33], [-6.37, 0.65, 10.34], [-3.18, 5.18, 12.18], [-3.18, 3.23, 12.18], [-4.77, 2.59, 13.1], [-4.77, 0.64, 13.1], [-4.77, 5.18, 14.94], [-4.77, 3.23, 14.94], [-6.36, 2.59, 15.86], [-6.36, 0.64, 15.86], [-3.18, 5.18, 17.69], [-3.18, 3.23, 17.69], [-4.77, 2.59, 18.61], [-4.77, 0.64, 18.61], [-4.77, 0.01, 20.45], [-4.77, 3.24, 20.44], [-6.36, 2.6, 21.34], [-6.37, 0.65, 21.37], [-3.18, 0.05, 23.24], [-3.18, 3.28, 23.17], [-4.76, 2.65, 24.11], [-4.79, 0.71, 24.12], [-0.0, 5.01, 6.96], [-15.91, 3.22, 6.7], [-1.59, 2.61, 7.51], [-1.59, 0.66, 7.58], [-1.59, 5.16, 9.48], [-1.59, 3.22, 9.43], [-3.18, 2.61, 10.33], [-3.18, 0.65, 10.34], [-0.0, 5.18, 12.18], [-0.0, 3.23, 12.18], [-1.59, 2.59, 13.1], [-1.59, 0.64, 13.1], [-1.59, 5.18, 14.94], [-1.59, 3.23, 14.94], [-3.18, 2.59, 15.86], [-3.18, 0.64, 15.86], [-0.0, 5.18, 17.69], [-0.0, 3.23, 17.69], [-1.59, 2.59, 18.61], [-1.59, 0.64, 18.61], [-1.59, 0.01, 20.45], [-1.59, 3.24, 20.44], [-3.18, 2.6, 21.34], [-3.18, 0.66, 21.37], [-15.9, 0.03, 23.22], [-0.01, 3.26, 23.19], [-1.6, 2.65, 24.11], [-1.58, 0.71, 24.12], [-12.73, 5.01, 6.96], [-12.73, 3.22, 6.7], [-14.32, 2.61, 7.51], [-14.32, 0.66, 7.58], [-14.32, 5.16, 9.48], [-14.32, 3.22, 9.43], [-15.91, 2.61, 10.33], [-0.0, 0.65, 10.34], [-12.73, 5.18, 12.18], [-12.73, 3.23, 12.18], [-14.32, 2.59, 13.1], [-14.32, 0.64, 13.1], [-14.32, 5.18, 14.94], [-14.32, 3.23, 14.94], [-15.91, 2.59, 15.86], [-15.91, 0.64, 15.86], [-12.73, 5.18, 17.69], [-12.73, 3.23, 17.69], [-14.32, 2.59, 18.61], [-14.32, 0.64, 18.61], [-14.32, 0.0, 20.44], [-14.32, 3.23, 20.45], [-0.01, 2.59, 21.35], [-15.91, 0.65, 21.37], [-12.7, 5.17, 23.17], [-12.72, 3.22, 23.2], [-14.33, 2.59, 24.07], [-14.28, 0.68, 24.05], [-3.18, 4.58, 36.5], [-1.19, 1.62, 35.56], [-1.19, 4.15, 34.76], [-3.18, 0.48, 34.03], [-3.18, 3.03, 33.56], [-1.19, 0.2, 32.39], [-3.18, 1.57, 31.5], [-5.18, 2.97, 30.66], [-3.18, 0.02, 29.53], [-3.18, 2.57, 29.0], [-5.18, 4.11, 28.24], [-1.17, 1.45, 27.66], [-3.18, 3.55, 26.58], [-1.35, 5.0, 25.77], [-7.16, 4.58, 36.5], [-5.17, 1.62, 35.56], [-5.17, 4.15, 34.76], [-7.15, 0.48, 34.03], [-7.16, 3.03, 33.56], [-5.17, 0.2, 32.39], [-7.16, 1.57, 31.5], [-9.15, 2.99, 30.68], [-7.26, 0.08, 29.47], [-7.21, 2.66, 28.98], [-9.23, 4.29, 28.04], [-5.19, 1.45, 27.67], [-7.09, 3.66, 26.52], [-5.01, 5.01, 25.77], [-11.13, 4.58, 36.5], [-9.15, 1.62, 35.56], [-9.15, 4.15, 34.76], [-11.13, 0.48, 34.03], [-11.13, 3.03, 33.56], [-9.14, 0.2, 32.39], [-11.13, 1.57, 31.5], [-13.12, 2.99, 30.68], [-11.14, 0.11, 29.49], [-11.14, 2.73, 29.03], [-13.04, 4.29, 28.04], [-9.26, 1.71, 27.61], [-11.14, 4.4, 26.08], [-8.66, 0.22, 25.75], [-15.11, 4.58, 36.5], [-13.12, 1.62, 35.56], [-13.12, 4.15, 34.76], [-15.11, 0.48, 34.03], [-15.11, 3.03, 33.56], [-13.12, 0.2, 32.39], [-15.11, 1.57, 31.5], [-1.17, 2.97, 30.66], [-15.02, 0.08, 29.47], [-15.06, 2.66, 28.98], [-1.18, 4.1, 28.24], [-13.01, 1.71, 27.61], [-15.18, 3.65, 26.52], [-13.62, 0.23, 25.76]], "relaxed_positions_A": [[-9.55, 5.01, 6.96], [-9.55, 3.22, 6.7], [-11.14, 2.61, 7.51], [-11.14, 0.66, 7.58], [-11.14, 5.16, 9.48], [-11.14, 3.22, 9.43], [-12.73, 2.61, 10.33], [-12.73, 0.65, 10.34], [-9.55, 5.18, 12.18], [-9.55, 3.23, 12.18], [-11.14, 2.59, 13.1], [-11.14, 0.64, 13.1], [-11.14, 5.18, 14.94], [-11.14, 3.23, 14.94], [-12.73, 2.59, 15.86], [-12.73, 0.64, 15.86], [-9.55, 5.18, 17.69], [-9.55, 3.23, 17.69], [-11.14, 2.59, 18.61], [-11.14, 0.64, 18.61], [-11.14, 5.18, 20.43], [-11.14, 3.23, 20.45], [-12.73, 2.58, 21.36], [-12.72, 0.64, 21.35], [-9.57, 5.18, 23.18], [-9.55, 3.23, 23.2], [-11.14, 2.54, 24.14], [-11.14, 0.62, 24.15], [-6.37, 5.01, 6.96], [-6.36, 3.22, 6.7], [-7.95, 2.61, 7.51], [-7.96, 0.66, 7.58], [-7.96, 5.16, 9.48], [-7.96, 3.22, 9.43], [-9.55, 2.61, 10.33], [-9.55, 0.65, 10.34], [-6.36, 5.18, 12.18], [-6.36, 3.23, 12.18], [-7.96, 2.59, 13.1], [-7.96, 0.64, 13.1], [-7.96, 5.18, 14.94], [-7.96, 3.23, 14.94], [-9.55, 2.59, 15.86], [-9.55, 0.64, 15.86], [-6.36, 5.18, 17.69], [-6.36, 3.23, 17.69], [-7.96, 2.59, 18.61], [-7.96, 0.64, 18.61], [-7.95, 0.0, 20.45], [-7.96, 3.23, 20.45], [-9.54, 2.58, 21.36], [-9.55, 0.63, 21.35], [-6.37, 0.04, 23.23], [-6.36, 3.27, 23.18], [-7.94, 2.59, 24.08], [-7.99, 0.68, 24.08], [-3.18, 5.01, 6.96], [-3.18, 3.22, 6.7], [-4.77, 2.61, 7.51], [-4.77, 0.66, 7.58], [-4.77, 5.16, 9.48], [-4.77, 3.22, 9.43], [-6.36, 2.61, 10.33], [-6.37, 0.65, 10.34], [-3.18, 5.18, 12.18], [-3.18, 3.23, 12.18], [-4.77, 2.59, 13.1], [-4.77, 0.64, 13.1], [-4.77, 5.18, 14.94], [-4.77, 3.23, 14.94], [-6.36, 2.59, 15.86], [-6.36, 0.64, 15.86], [-3.18, 5.18, 17.69], [-3.18, 3.23, 17.69], [-4.77, 2.59, 18.61], [-4.77, 0.64, 18.61], [-4.77, 0.01, 20.46], [-4.77, 3.24, 20.44], [-6.36, 2.6, 21.35], [-6.37, 0.65, 21.37], [-3.18, 0.06, 23.24], [-3.18, 3.29, 23.16], [-4.76, 2.66, 24.13], [-4.78, 0.72, 24.13], [-0.0, 5.01, 6.96], [-15.91, 3.22, 6.7], [-1.59, 2.61, 7.51], [-1.59, 0.66, 7.58], [-1.59, 5.16, 9.48], [-1.59, 3.22, 9.43], [-3.18, 2.61, 10.33], [-3.18, 0.65, 10.34], [0.0, 5.18, 12.18], [0.0, 3.23, 12.18], [-1.59, 2.59, 13.1], [-1.59, 0.64, 13.1], [-1.59, 5.18, 14.94], [-1.59, 3.23, 14.94], [-3.18, 2.59, 15.86], [-3.18, 0.64, 15.86], [0.0, 5.18, 17.69], [0.0, 3.23, 17.69], [-1.59, 2.59, 18.61], [-1.59, 0.64, 18.61], [-1.59, 0.01, 20.46], [-1.59, 3.25, 20.44], [-3.18, 2.61, 21.35], [-3.18, 0.66, 21.37], [-15.9, 0.04, 23.23], [-0.01, 3.27, 23.18], [-1.6, 2.66, 24.13], [-1.58, 0.72, 24.13], [-12.73, 5.01, 6.96], [-12.73, 3.22, 6.7], [-14.32, 2.61, 7.51], [-14.32, 0.66, 7.58], [-14.32, 5.16, 9.48], [-14.32, 3.22, 9.43], [-15.91, 2.61, 10.33], [-0.0, 0.65, 10.34], [-12.73, 5.18, 12.18], [-12.73, 3.23, 12.18], [-14.32, 2.59, 13.1], [-14.32, 0.64, 13.1], [-14.32, 5.18, 14.94], [-14.32, 3.23, 14.94], [-15.91, 2.59, 15.86], [-15.91, 0.64, 15.86], [-12.73, 5.18, 17.69], [-12.73, 3.23, 17.69], [-14.32, 2.59, 18.61], [-14.32, 0.64, 18.61], [-14.33, 0.0, 20.45], [-14.32, 3.23, 20.45], [-0.01, 2.6, 21.35], [-15.91, 0.65, 21.37], [-12.71, 5.18, 23.18], [-12.73, 3.23, 23.2], [-14.34, 2.59, 24.08], [-14.28, 0.68, 24.08], [-3.18, 4.56, 36.53], [-1.19, 1.6, 35.59], [-1.19, 4.13, 34.78], [-3.18, 0.46, 34.06], [-3.18, 3.01, 33.59], [-1.19, 0.18, 32.42], [-3.18, 1.55, 31.53], [-5.18, 2.95, 30.68], [-3.18, 0.01, 29.53], [-3.18, 2.54, 28.98], [-5.19, 4.07, 28.26], [-1.14, 1.42, 27.64], [-3.18, 3.54, 26.57], [-1.33, 4.97, 25.77], [-7.16, 4.56, 36.53], [-5.17, 1.6, 35.59], [-5.17, 4.13, 34.78], [-7.16, 0.46, 34.06], [-7.16, 3.01, 33.59], [-5.17, 0.18, 32.42], [-7.16, 1.55, 31.53], [-9.14, 2.96, 30.72], [-7.25, 0.05, 29.48], [-7.21, 2.62, 29.0], [-9.25, 4.23, 28.03], [-5.22, 1.42, 27.64], [-7.1, 3.62, 26.54], [-5.03, 4.96, 25.77], [-11.14, 4.56, 36.53], [-9.15, 1.6, 35.59], [-9.15, 4.13, 34.78], [-11.14, 0.46, 34.06], [-11.14, 3.01, 33.59], [-9.15, 0.18, 32.42], [-11.14, 1.55, 31.53], [-13.13, 2.96, 30.72], [-11.14, 0.05, 29.53], [-11.14, 2.67, 29.1], [-13.03, 4.23, 28.03], [-9.28, 1.64, 27.65], [-11.14, 4.37, 26.09], [-8.69, 0.18, 25.77], [-15.12, 4.56, 36.53], [-13.13, 1.6, 35.59], [-13.13, 4.13, 34.78], [-15.11, 0.46, 34.06], [-15.12, 3.01, 33.59], [-13.13, 0.18, 32.42], [-15.11, 1.55, 31.53], [-1.18, 2.95, 30.68], [-15.02, 0.05, 29.48], [-15.06, 2.62, 29.0], [-1.17, 4.07, 28.26], [-12.99, 1.64, 27.65], [-15.17, 3.62, 26.54], [-13.59, 0.18, 25.77]], "largest_force_eV_per_A": 0.036}, "notes_on_the_results": {"warnings": ["Alone, the slab of Ni₃Sn₄ has rearranged, moving an atom of Ni by 2.5 Å. Its bare levels are that slab's, and the work is measured against it.", "The joined cell is the search's own, and wasn't started again from the lower bare film, so it may not be the lowest. A lower one would have a higher work, and could have another line-up and dipole.", "The comparison with measurements had each search's own bare slabs and joined cell, so it doesn't test a work that is found this way."]}, "run_times": ["structure search with the learned potential PET-MAD and D3 (196 atoms): 738 s on 16 vCPUs (AMD EPYC).", "r²SCAN+rVV10 potentials and edges of a bulk crystal in our DFT code (4 atoms): 6 s on 16 vCPUs (Intel Xeon).", "HSE06 band edges of a bulk crystal in our DFT code (4 atoms): 9 s on 16 vCPUs (Intel Xeon).", "r²SCAN+rVV10 relaxation of a slab in our DFT code, 7 runs (56 to 196 atoms): 83 to 1,036 s each on 16 vCPUs (AMD EPYC).", "r²SCAN+rVV10 single point of a slab in our DFT code, 7 runs (56 to 196 atoms): 62 to 542 s each on 16 vCPUs (AMD EPYC).", "r²SCAN+rVV10 relaxation of the film that starts from the table's slab in our DFT code (56 atoms): 321 s on 16 vCPUs (Intel Xeon).", "r²SCAN+rVV10 single point of the film that starts from the table's slab in our DFT code (56 atoms): 146 s on 16 vCPUs (Intel Xeon).", "HSE06 band edges of GaN, at listed points and over the zone, in our DFT code (4 atoms): 8 s on 16 vCPUs (AMD EPYC)."]}